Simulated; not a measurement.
{"subject": "Segregation of Cu to the Σ5 (210)[001] symmetric tilt boundary of W (bcc)", "series": ["Guests at the Σ5 (210)[001] symmetric tilt boundary of W (bcc), in which the guest changes", "Cu at the grain boundaries of W (bcc), in which the boundary changes", "Cu at the Σ5 (210)[001] symmetric tilt boundary of bcc metals, in which the host changes"], "method": "Plane-wave PAW r²SCAN, at a cutoff of 450 eV, with no spin–orbit coupling, zero-point energy or entropy. The periodic cell has 146 sites and one guest for every 0.90 nm² of the boundary, 7.1 Å from its images. Its size is fixed, and its second boundary, whose atoms are held, is 13.2 Å away. The learned potential PET-MAD proposed forms at the boundary from 38 starts. r²SCAN relaxed 7 of those forms, mostly the likeliest to be lowest. The perfect crystal, in a cell of 128 sites, was searched likewise. The starts had the guest both on sites and in holes, and an atom that it replaces goes to the perfect crystal. A guest beside a vacancy wasn't tried, and a large one may lie lower there. Relaxations ran to 0.015 eV/Å, looser than the program's default, on 4 k-points with a Gaussian smearing of 0.25 eV. Each energy is a single point on 24 k-points, at a smearing of 0.15 eV, with a search for lower electronic states, extrapolated to no smearing. In those the program solves a few k-points and interpolates to the rest, which isn't its default, and the search's trials take a coarser mesh. The other cells' meshes are about as dense. The other methods are such single points on r²SCAN's lowest structures, scaled to their own volume of W: PBEsol (360 eV, lengths × 0.9952) and RPBE (360 eV, lengths × 1.0091). Neighbours are an element's atoms up to 1.25 times as far as its nearest. A segregation energy is a form's energy less that of the guest's lowest form in the perfect crystal, so a negative one means that the boundary binds it. Whether the guest would dissolve or precipitate isn't tested.", "known_errors": "In our tests on 14 cases in metals, twice the area moved the lowest segregation energy by 0.04 eV on average (6% of the mean size, and at most 0.20 eV), and the change in the work of separation by 0.05 eV on average (5% of the mean size, and at most 0.39 eV). Harder searches on other potentials found a form over 0.05 eV lower, in the bulk or at the boundary, in none of 40 random cases, and on the faces in 1 of 40.", "lab_check": "This sort missed its lab check, of segregation energies in metals. Differences between guests' enthalpies in one metal were off by 0.43 eV, or 139% of their measured size. The median of three of our higher-energy boundaries stood for a polycrystal. Ours is the lowest site's energy at 0 K, while a measurement is made hot, and averages over many sites.", "clean_boundary": {"method": "r²SCAN", "crystal": "bcc", "sigma": 5, "disorientation_deg": 36.87, "energy_J_m2": 2.856, "excess_volume_A": 0.3, "work_of_separation_J_m2": 5.21, "roomiest_hole_radius_A": 2.09, "roomiest_hole_radius_in_the_bulk_A": 1.77, "repeat_in_coincidence_cells": 4, "found_by": "A search of 7,752 trials on interatomic potentials, ranked by the learned PET-MAD, varied the grains' slide, the boundary's number of atoms and its repeat, at the crystal's composition. r²SCAN relaxed the lowest candidates, and this is the lowest of those that ended soundly, or the simplest that ties with it. Another form lies within 3% of its energy."}, "in_the_perfect_crystal": [{"form": "in place of W", "r²SCAN": {"site_without_the_guest": {"neighbours": "14 W at a mean 2.92 Å", "Voronoi_volume_A3": 15.9}, "guest_to_neighbours_A": {"W": [2.75, 2.75, 2.75, 2.75, 2.75, 2.75, 2.75, 2.75, 3.13, 3.13, 3.13, 3.13, 3.13, 3.13]}, "guest_Voronoi_volume_A3": 15.8, "largest_move_of_the_host_A": 0.04, "guest_Bader_charge_e": -0.23}}], "at_the_boundary": [{"form": "in place of W, 0.3 Å from the plane", "such_places_per_nm2": 2.23, "r²SCAN": {"site_without_the_guest": {"neighbours": "9 W at a mean 2.74 Å", "Voronoi_volume_A3": 16.1}, "guest_off_that_site_A": 0.51, "guest_to_neighbours_A": {"W": [2.47, 2.49, 2.53, 2.56, 2.56, 2.66, 2.69, 2.88, 2.88, 2.9]}, "guest_Voronoi_volume_A3": 14.3, "largest_move_of_the_host_A": 0.37, "guest_Bader_charge_e": -0.6, "segregation_energy_eV": -1.68}}, {"form": "in place of W, 0.6 Å from the plane", "such_places_per_nm2": 2.23, "r²SCAN": {"site_without_the_guest": {"neighbours": "9 W at a mean 2.77 Å", "Voronoi_volume_A3": 16.8}, "guest_off_that_site_A": 0.76, "guest_to_neighbours_A": {"W": [2.48, 2.49, 2.54, 2.55, 2.56, 2.66, 2.68, 2.88, 2.88, 2.9]}, "guest_Voronoi_volume_A3": 14.3, "largest_move_of_the_host_A": 0.77, "guest_Bader_charge_e": -0.6, "segregation_energy_eV": -1.66}}, {"form": "in place of W, 0.6 Å from the plane", "such_places_per_nm2": 1.11, "r²SCAN": {"site_without_the_guest": {"neighbours": "8 W at a mean 2.71 Å", "Voronoi_volume_A3": 16.7}, "guest_off_that_site_A": 1.09, "guest_to_neighbours_A": {"W": [2.47, 2.49, 2.53, 2.56, 2.57, 2.66, 2.69, 2.88, 2.88, 2.9]}, "guest_Voronoi_volume_A3": 14.3, "largest_move_of_the_host_A": 0.96, "guest_Bader_charge_e": -0.6, "segregation_energy_eV": -1.66}}, {"form": "in place of W, 1.0 Å from the plane", "such_places_per_nm2": 2.23, "r²SCAN": {"site_without_the_guest": {"neighbours": "11 W at a mean 2.86 Å", "Voronoi_volume_A3": 16.5}, "guest_to_neighbours_A": {"W": [2.59, 2.6, 2.65, 2.68, 2.68, 2.71, 2.72, 2.84, 3.05, 3.2, 3.21]}, "guest_Voronoi_volume_A3": 15.7, "largest_move_of_the_host_A": 0.26, "guest_Bader_charge_e": -0.42, "segregation_energy_eV": -0.96}}, {"form": "in place of W, 2.5 Å from the plane (the tightest site)", "such_places_per_nm2": 2.23, "r²SCAN": {"site_without_the_guest": {"neighbours": "13 W at a mean 2.87 Å", "Voronoi_volume_A3": 15.5}, "guest_to_neighbours_A": {"W": [2.58, 2.59, 2.66, 2.68, 2.76, 2.76, 2.82, 2.83, 2.92, 3.02, 3.12, 3.14]}, "guest_Voronoi_volume_A3": 15.3, "largest_move_of_the_host_A": 0.22, "guest_Bader_charge_e": -0.35, "segregation_energy_eV": -0.91}}, {"form": "in place of W, 2.5 Å from the plane", "such_places_per_nm2": 2.23, "r²SCAN": {"site_without_the_guest": {"neighbours": "13 W at a mean 2.88 Å", "Voronoi_volume_A3": 15.7}, "guest_to_neighbours_A": {"W": [2.59, 2.59, 2.67, 2.67, 2.76, 2.76, 2.82, 2.83, 2.91, 3.02, 3.13, 3.14]}, "guest_Voronoi_volume_A3": 15.3, "largest_move_of_the_host_A": 0.57, "guest_Bader_charge_e": -0.35, "segregation_energy_eV": -0.86}}, {"form": "in place of W, 1.4 Å from the plane (the roomiest site)", "such_places_per_nm2": 2.23, "r²SCAN": {"site_without_the_guest": {"neighbours": "15 W at a mean 3.09 Å", "Voronoi_volume_A3": 18.7}, "guest_off_that_site_A": 0.43, "guest_to_neighbours_A": {"W": [2.84, 2.84, 2.85, 2.89, 2.96, 3.04, 3.05, 3.05, 3.06, 3.08, 3.18, 3.2, 3.28]}, "guest_Voronoi_volume_A3": 18.9, "largest_move_of_the_host_A": 0.06, "guest_Bader_charge_e": -0.15, "segregation_energy_eV": -0.39}}], "lowest_form": {"segregation_energy_eV": {"r²SCAN": -1.68, "PBEsol": -1.57, "RPBE": -1.46}, "agreement": "The methods agree on the sign. In r²SCAN, PBEsol and RPBE the boundary binds the guest. They span 0.22 eV, or 13% of the largest."}, "cohesion": {"method": "The cell is parted at the weakest cut that was found for the clean boundary (others may be as weak) by 13 Å of vacuum, with a dipole correction, and relaxed. The change in the work of separation is the guest's energy on the faces less that in its lowest form at the boundary (Rice and Wang's measure), so a positive one strengthens it and a negative one embrittles it. This is ideal brittle parting, with no plasticity, and it matters only as far as the guest gathers there. r²SCAN relaxed 5 of the potential's forms on the faces.", "lab_check": "This sort passed its lab check, of the sign of a guest's effect on cohesion in metals. Most of those measurements are loose, and the size of the change is unchecked.", "with_the_guest_in_its_lowest_form_on_or_just_under_either_face": {"form": "in place of W, in the outermost plane of a face", "r²SCAN": {"site_without_the_guest": {"neighbours": "7 W at a mean 2.80 Å"}, "guest_to_neighbours_A": {"W": [2.59, 2.59, 2.66, 2.66, 2.94, 3.08, 3.09, 3.14]}, "largest_move_of_the_host_A": 0.05, "guest_Bader_charge_e": -0.31, "change_in_work_function_eV": -0.01, "segregation_energy_eV": -2.46}, "change_in_work_of_separation_eV_per_guest": {"r²SCAN": -0.77, "PBEsol": -0.8, "RPBE": -0.88}, "at_this_coverage": {"r²SCAN": {"J_m2": -0.14, "percent_of_the_clean_work": -2.6}}, "agreement": "The methods agree on the sign. In r²SCAN, PBEsol and RPBE it lowers the work of separation of the boundary. They span 0.11 eV, or 12% of the largest."}, "with_the_guest_left_where_that_cut_finds_it": "the same form"}, "structure": {"about": "The lowest form at the boundary, relaxed in r²SCAN, in Å, from the guest outwards. The boundary is normal to z.", "cell": [[12.676, 0.0, 0.0], [0.0, 7.086, 0.0], [0.0, 0.0, 26.468]], "atoms": "Cu 0.00 0.00 0.00; W 2.31 0.52 0.70; W -2.35 0.51 0.64; W -1.56 0.70 -1.86; W 0.03 -1.97 1.64; W 1.65 0.69 -1.84; W -1.55 -2.12 -0.45; W 1.63 -2.09 -0.45; W 0.02 0.83 2.75; W 0.04 2.75 -0.85; W 0.05 -1.45 -2.51; W -1.57 2.91 2.10; W 1.61 2.91 2.11; W -3.19 -1.94 1.65; W 3.24 -1.94 1.65; W 0.05 1.40 -3.89; W -1.57 -1.29 3.67; W 1.62 -1.29 3.68; W -3.11 -1.45 -2.51; W -3.16 2.78 -0.86; W 3.21 -1.45 -2.50; W 3.25 2.76 -0.84; W -3.19 0.82 3.04; W 3.22 0.83 3.07; W -1.53 -0.73 -4.63; W -1.53 3.49 -3.15; W 1.63 -0.73 -4.62; W 1.62 3.49 -3.13; W -4.64 0.68 -1.74; W 4.96 0.45 0.87; W -5.01 0.46 0.81; W 4.76 0.67 -1.70; W -4.71 -2.00 -0.44; W -3.12 1.41 -3.89; W 4.80 -1.99 -0.43; W 3.23 1.41 -3.87; W -1.55 1.52 5.04; W 1.58 1.53 5.05; W 0.02 -3.46 4.31; W 0.02 -0.60 5.76; W -4.73 2.91 2.13; W 4.77 2.93 2.16; W 0.05 -2.86 -5.29; W -4.75 -1.32 3.73; W 4.79 -1.31 3.74; W -3.15 -3.46 4.35; W 3.19 -3.45 4.36; W -1.53 2.12 -6.02; W 1.63 2.12 -6.00; W -4.70 -0.72 -4.59; W -4.70 3.50 -3.11; W -3.15 -0.62 5.81; W 3.18 -0.62 5.83; W 4.81 -0.72 -4.58; W 4.81 3.49 -3.09; W 0.05 0.01 -6.74; W -3.11 -2.85 -5.28; W 3.22 -2.85 -5.27; W -6.31 -1.99 1.67; W -6.29 -1.44 -2.50; W -6.30 2.75 -0.81; W -6.32 0.84 3.12; W -4.73 1.52 5.12; W 4.77 1.52 5.13; W -1.57 -2.75 6.46; W 1.60 -2.75 6.47; W -3.11 0.00 -6.73; W 3.22 0.01 -6.72; W -6.28 1.41 -3.84; W 0.02 2.21 7.18; W -1.53 -2.12 -7.43; W 1.64 -2.12 -7.41; W -4.70 2.12 -5.98; W 4.81 2.12 -5.96; W -1.56 0.09 7.91; W 1.60 0.09 7.92; W -3.15 2.21 7.21; W 3.18 2.21 7.22; W -6.32 -3.46 4.39; W -4.74 -2.76 6.51; W 4.77 -2.75 6.52; W 0.06 2.84 -8.16; W -6.32 -0.62 5.87; W -6.28 -2.86 -5.26; W 0.02 -2.04 8.57; W -4.70 -2.12 -7.38; W 4.81 -2.12 -7.36; W 1.64 0.75 -8.87; W -1.52 0.76 -8.91; W -3.10 2.83 -8.13; W 3.22 2.83 -8.11; W -6.28 0.01 -6.70; W -4.74 0.09 7.96; W 4.77 0.09 7.97; W -3.15 -2.05 8.60; W 3.18 -2.05 8.62; W 0.07 -1.39 -9.53; W -1.57 2.89 9.30; W -6.32 2.21 7.26; W 1.60 2.89 9.32; W -4.69 0.73 -8.85; W 4.81 0.73 -8.83; W 0.02 0.78 10.05; W -3.12 -1.40 -9.52; W 3.24 -1.40 -9.50; W -3.15 0.79 10.07; W 3.18 0.80 10.10; W -6.28 2.83 -8.09; W -4.75 2.89 9.36; W -1.55 -1.37 10.70; W -6.32 -2.05 8.65; W 1.58 -1.36 10.71; W 4.77 2.90 9.38; W 1.69 -3.52 -10.23; W -1.53 -3.49 -10.32; W 0.04 1.55 -11.20; W -6.29 -1.41 -9.49; W 3.21 1.47 -11.11; W -3.08 1.50 -11.16; W 1.66 -0.74 -11.57; W -1.55 -0.79 -11.59; W -4.71 -3.54 -10.14; W 4.81 3.53 -10.10; W -4.72 -1.36 10.73; W 4.76 -1.35 10.74; W 0.02 -3.52 11.31; W -6.32 0.80 10.14; W -3.14 -3.51 11.35; W 3.13 -3.49 11.44; W -1.59 1.44 12.28; W 1.62 1.47 12.33; W -4.73 -0.75 -11.57; W 4.81 -0.71 -11.56; W -6.26 1.44 -11.06; W 0.01 -0.71 12.78; W -3.12 -0.75 12.79; W 3.17 -0.74 12.79; W 1.15 -3.17 -12.77; W -4.77 1.50 12.38; W 3.68 -3.17 -12.48; W 4.79 1.55 12.41; W -1.42 -3.17 -12.94; W -6.32 -3.47 11.54; W -3.92 -3.28 -12.62; W 6.25 -3.17 -12.31; W -6.30 -0.79 12.81"}, "run_times": ["relaxations with the learned potential PET-MAD, which propose the guest's sites, 3 runs (128 to 146 atoms): 74 to 282 s each on 16 vCPUs (AMD EPYC).", "r²SCAN relaxation, 15 runs (128 to 146 atoms): 291 to 1,879 s each on 8 vCPUs (AMD EPYC, AMD EPYC 9755, Intel Xeon).", "r²SCAN single point, with a search for lower electronic states, in the DFT code, 10 runs (128 to 146 atoms): 441 to 1,995 s each on 16 vCPUs (AMD EPYC, Intel Xeon).", "PBEsol stresses of the perfect crystal, for its lattice, in the DFT code (1 atoms): 4 s on 16 vCPUs (AMD EPYC).", "PBEsol single point, with a search for lower electronic states, in the DFT code, 4 runs (128 to 146 atoms): 153 to 502 s each on 16 vCPUs (AMD EPYC, Intel Xeon 6975P-C).", "RPBE stresses of the perfect crystal, for its lattice, in the DFT code (1 atoms): 5 s on 16 vCPUs (AMD EPYC).", "RPBE single point, with a search for lower electronic states, in the DFT code, 4 runs (128 to 146 atoms): 200 to 718 s each on 16 vCPUs (AMD EPYC, Intel Xeon).", "r²SCAN relaxation (146 atoms): 17 s on one H100.", "r²SCAN relaxation, 9 runs (146 to 147 atoms): 302 to 997 s each on 16 vCPUs (AMD EPYC, Intel Xeon, Intel Xeon 6975P-C).", "r²SCAN single point, with a search for lower electronic states, in the DFT code, 2 runs (146 atoms): 89 to 125 s each on one H100.", "r²SCAN single point, with a search for lower electronic states, in the DFT code, in which at least one calculation stopped for want of memory: 147 s on 16 vCPUs (AMD EPYC).", "PBEsol single point, with a search for lower electronic states, in the DFT code, 2 runs (146 atoms): 28 to 35 s each on one H100.", "RPBE single point, with a search for lower electronic states, in the DFT code, 2 runs (146 atoms): 28 to 29 s each on one H100."]}